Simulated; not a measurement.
{"series": "Adsorption of CHF3 on fluorinated crystalline oxides", "what_changes": "the oxide", "about": "These values are gathered from the members' own records, and the series may have further members that aren't given here. A pair of members is compared in the methods that have both. The methods disagree on it if two put it in opposite orders, each by more than any stated margin, and it's otherwise too close to tell if one is within that margin. Signs are counted likewise. A percentage is null where the mean size is within the margin. Agreement between methods doesn't show that they're right.", "quantities": [{"quantity": "adsorption energy, in eV", "methods_and_checks": ["Plane-wave PAW DFT, with one adsorbate in a periodic slab's cell. A learned potential proposed the poses, r²SCAN+rVV10 relaxed the best, and the other functionals took its lowest structure, which they relaxed again on metals and left as it was elsewhere, so another form may be lower in them. Each value is for the lowest structure found in which the adsorbate stays whole, counted from the clean slab and the free adsorbate, and is negative for binding. A member that reacted in every start, or in effect in its lowest structure, is missing. Reactions weren't searched for and no barrier was calculated, so a member with no remark on a lower product may be only metastable too. Members can also differ in their cell, as each one's coverage shows, and unlike surfaces in their slab's thickness and in how fully they're ended."], "members": [{"member": "fluorinated α-Al₂O₃(0001), with 15.3 bridging F per nm²", "note": "0.7 per nm²; no bond to the surface; its class is unchecked against measurements", "r²SCAN+rVV10": -0.21, "rev-vdW-DF2": -0.16, "RPBE-D3": -0.16, "HSE06-D3": -0.19, "ωB97M-V": -0.21}, {"member": "α-cristobalite SiO₂(101) with 4.9 F per nm²", "note": "0.6 per nm²; no bond to the surface; its class is unchecked against measurements", "r²SCAN+rVV10": -0.28, "rev-vdW-DF2": -0.2, "RPBE-D3": -0.17, "HSE06-D3": -0.2, "ωB97M-V": -0.26}, {"member": "fluorinated anatase TiO₂(101), with 5.2 terminal F and 5.2 bridging F per nm²", "note": "0.9 per nm²; no bond to the surface; its class is unchecked against measurements", "r²SCAN+rVV10": -0.26, "rev-vdW-DF2": -0.17, "RPBE-D3": -0.14, "HSE06-D3": -0.2, "ωB97M-V": -0.23}, {"member": "fluorinated wurtzite ZnO(10-10), with 11.9 F per nm²", "note": "0.7 per nm²; no bond to the surface; counted from a metastable form of the clean slab; its class is unchecked against measurements", "r²SCAN+rVV10": -0.43, "rev-vdW-DF2": -0.24, "RPBE-D3": -0.16, "HSE06-D3": -0.26, "ωB97M-V": -0.38}, {"member": "fluorinated β-Ga₂O₃(010), with 2.9 terminal F and 8.7 bridging F per nm²", "note": "0.7 per nm²; F partly bonded to the surface's Ga at 2.30 Å; counted from a metastable form of the clean slab; its class is unchecked against measurements", "r²SCAN+rVV10": -0.66, "rev-vdW-DF2": -0.46, "RPBE-D3": -0.31, "HSE06-D3": -0.45, "ωB97M-V": -0.63}, {"member": "fluorinated bixbyite Y₂O₃(111), with 3.1 bridging F per nm²", "note": "0.5 per nm²; F bonded to the surface's Y at 2.61 Å; its class is unchecked against measurements", "r²SCAN+rVV10": -0.66, "rev-vdW-DF2": -0.51, "RPBE-D3": -0.41, "HSE06-D3": -0.58, "ωB97M-V": -0.65}, {"member": "fluorinated monoclinic ZrO₂(-111), with 18.0 F per nm²", "note": "0.8 per nm²; F bonded to the surface's Zr at 2.61 Å; counted from a metastable form of the clean slab; its class is unchecked against measurements", "r²SCAN+rVV10": -0.44, "rev-vdW-DF2": -0.25, "RPBE-D3": -0.06, "HSE06-D3": -0.29, "ωB97M-V": -0.43}, {"member": "fluorinated bixbyite In₂O₃(111), with 3.4 bridging F per nm²", "note": "0.6 per nm²; F partly bonded to the surface's In at 2.60 Å; its class is unchecked against measurements", "r²SCAN+rVV10": -0.59, "rev-vdW-DF2": -0.39, "RPBE-D3": -0.27, "HSE06-D3": -0.44, "ωB97M-V": -0.57}, {"member": "fluorinated rutile SnO₂(110), with 4.7 terminal F and 4.7 bridging F per nm²", "note": "0.8 per nm²; no bond to the surface; its class is unchecked against measurements", "r²SCAN+rVV10": -0.35, "rev-vdW-DF2": -0.24, "RPBE-D3": -0.18, "HSE06-D3": -0.27, "ωB97M-V": -0.33}, {"member": "fluorinated monoclinic HfO₂(-111), with 18.3 F per nm²", "note": "0.8 per nm²; F bonded to the surface's Hf at 2.60 Å; counted from a metastable form of the clean slab; its class is unchecked against measurements", "r²SCAN+rVV10": -0.43, "rev-vdW-DF2": -0.23, "RPBE-D3": -0.03, "HSE06-D3": -0.28, "ωB97M-V": -0.42}], "agreement": {"margin": 0.05, "all methods": {"on_each_member's_sign": {"agree": 9, "disagree": 0, "too_close_to_tell": 1}, "on_each_pair's_order": {"agree": 22, "disagree": 8, "too_close_to_tell": 15}}, "rev-vdW-DF2 against r²SCAN+rVV10": {"on_each_member's_sign": {"agree": 10, "disagree": 0}, "on_each_pair's_order": {"agree": 31, "disagree": 0, "too_close_to_tell": 14}, "mean_difference": 0.146, "mean_absolute_difference_as_percent_of_the_mean_size": 33.9, "mean_absolute_difference_in_changes_between_members_as_percent_of_their_mean_size": 34.8}, "RPBE-D3 against r²SCAN+rVV10": {"on_each_member's_sign": {"agree": 9, "disagree": 0, "too_close_to_tell": 1}, "on_each_pair's_order": {"agree": 22, "disagree": 8, "too_close_to_tell": 15}, "mean_difference": 0.242, "mean_absolute_difference_as_percent_of_the_mean_size": 56.1, "mean_absolute_difference_in_changes_between_members_as_percent_of_their_mean_size": 76.8}, "HSE06-D3 against r²SCAN+rVV10": {"on_each_member's_sign": {"agree": 10, "disagree": 0}, "on_each_pair's_order": {"agree": 34, "disagree": 0, "too_close_to_tell": 11}, "mean_difference": 0.115, "mean_absolute_difference_as_percent_of_the_mean_size": 26.7, "mean_absolute_difference_in_changes_between_members_as_percent_of_their_mean_size": 35.9}, "ωB97M-V against r²SCAN+rVV10": {"on_each_member's_sign": {"agree": 10, "disagree": 0}, "on_each_pair's_order": {"agree": 37, "disagree": 0, "too_close_to_tell": 8}, "mean_difference": 0.02, "mean_absolute_difference_as_percent_of_the_mean_size": 4.6, "mean_absolute_difference_in_changes_between_members_as_percent_of_their_mean_size": 8.3}}}]}